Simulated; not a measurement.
{"reaction": "IrCl(CO)3 + CH3CH2I → Ir(C2H5)ClI(CO)3", "what": "Oxidative addition in the gas: the metal inserts into the C–I bond of CH3CH2I.", "about": "One reaction of two uncharged molecules in the gas. The first is a precursor for atomic layer or chemical vapour deposition, a fragment of one or the product of its earlier exchanges, and the other a co-reactant, etchant, by-product or radical that it may meet. Such reactions run where doses overlap, and are only analogues of those on a surface. The reaction was listed by rule, so the same pair may react faster in another way, and its molecules may never have been made. Each is taken as a monomer, though some, such as BH3 and many of Al's, dimerise. Formulas show which atoms are joined, and no multiple bonds.", "method": {"program": "PySCF 2.15.1, in Gaussian basis sets with density fitting. Elements beyond Kr have scalar-relativistic core potentials, and lighter ones no relativity.", "search": "The learned potential OrbMol-v2 searched each molecule's shapes, conformers and spins. It sought the path from random guesses with the bonds half made, and by drawing the free molecules together, and followed each saddle down on both sides. Isomers of one complex are taken to interconvert freely.", "structures": "The lowest few forms of each molecule and the lowest path's saddles were relaxed in ωB97X-D3(BJ), in def2-TZVP with def2-SVP on C and H. So were that path's intermediates, and the reactants' complex and the deepest one where the potential binds them by over 34 kJ/mol, in one whole spin. That functional also gave the harmonic vibrations (by finite differences), the dipoles, the Mayer bond orders and the Hirshfeld charges, whose free atoms are spherical, spin-restricted Hartree–Fock ones.", "energies": "Single points on those structures in def2-TZVPD, with no counterpoise correction. ωB97M-V is the main method, and each molecule has the spin that is lowest in it. Open shells are unrestricted, and so is a singlet saddle, pair's complex or molecule with a partly filled d shell, where ωB97X-D3(BJ) finds that lower. Those states were tested for stability only in that functional, from which the others start. The d⁰ molecules of Cr, Ru and Os were tested too, unless a doubt says otherwise, but are taken as open shells only where all four functionals prefer that by 8 kJ/mol or more, since exact exchange favours it. Other singlet molecules are restricted and untested. r²SCAN has no exact exchange, and usually puts barriers too low. Spin–orbit coupling is left out, but for the levels of free O, OH and halogen atoms, which are from separate first-order PBE0 runs in our DFT code.", "thermal_terms": "Ideal gases at 1 bar, of rigid rotors with unscaled harmonic vibrations, each in one conformer. The entropy of modes under about 100 cm⁻¹ is damped by Grimme's formula. All the methods share these terms.", "rates": "Transition-state theory from the free reactants over each saddle, with Eckart's tunnelling. That is in series with their meeting, as hard spheres 5 Å across, and with the products' parting, by detailed balance with such a meeting (or for a single product, with its falling apart at kT/h). They're forward rates, in the limit of high pressure, with any complex in a steady state. An error of 10 kJ/mol changes one eightfold at 300 °C. The shared entropies' error can be tenfold too, and isn't in the spread."}, "known_errors": ["Against measurements on small molecules, ωB97M-V missed three of our five marks. Its reaction enthalpies are off by 7 kJ/mol on average (8%) in 27 cases with no transition metal, which passed, and by 20 (24%) in 14 with one, which missed. Its 16 rates of abstraction are off threefold on average, which passed. Its 12 other rates are off twentyfold, and their changes between like cases by 106%, which missed. The worst are its only two of transition metals: Ti(NMe2)4 with NH3 is ten million times too slow, for no known reason, and Fe(CO)4 with H2, which changes spin, 20,000 times too fast. Its 20 activation energies are off by 7 kJ/mol (42%), which missed. In that order CCSD(T), which lacks that Ti case, is off by 6%, 16%, elevenfold, eightfold and 21%. Four more cases have no calculated rate. Nearly all the rates are of silanes and germanes, and none is of Mo, W, Ru, Rh or Ir, nor of an exchange between centres, a silylation, an addition to an oxo or a transfer of O.", "In 47 random cases with a rate, most of them small, a separate search from other random starts gave one over ten times higher in 1 (2%), by 300,000 times, and over ten times lower in 2.", "DFT refines only the potential's lowest saddle for a stage, unless that fails. "], "molecules": {"IrCl(CO)3": {"spin": "singlet", "charges_e": ["Ir -0.00"], "dipole_D": 2.78, "symmetry_number": 2}, "CH3CH2I": {"spin": "singlet", "reacting_bonds": ["C–I 2.13 Å, order 1.03"], "charges_e": ["C -0.08"], "dipole_D": 1.91, "symmetry_number": 1}, "Ir(C2H5)ClI(CO)3": {"spin": "singlet", "reacting_bonds": ["Ir–C 2.13 Å, order 0.80", "Ir–I 2.66 Å, order 0.76"], "charges_e": ["Ir +0.17"], "dipole_D": 5.11, "symmetry_number": 1}}, "the_parted_bond_in_the_product": "C–I 3.34 Å, order 0.05", "reaction_enthalpy_at_298_K_kJ_mol": {"ωB97M-V": -52.7, "PW6B95-D3(BJ)": -39.8, "PBE0-D3(BJ)": -48.6, "r²SCAN-D4": -50.7, "range": "12.9 kJ/mol, 27% of their mean size", "signs": "agree"}, "of_which_zero_point_kJ_mol": 5.0, "reaction_entropy_at_298_K_J_mol_K": -181.2, "ωB97M-V_reaction_free_energy_at_1_bar_kJ_mol": {"100 °C": 15.4, "200 °C": 34.1, "300 °C": 52.6, "400 °C": 70.9}, "paths": [{"whole_spin": "singlet", "tries": 128, "path": "The lowest found. A lower one may exist.", "stages": [{"saddle_between": "the reactants' complex and the product, by descents in DFT", "imaginary_mode_cm-1": "482i", "enthalpy_over_the_free_reactants_at_298_K_kJ_mol": {"ωB97M-V": 144.0, "PW6B95-D3(BJ)": 136.5, "PBE0-D3(BJ)": 131.7, "r²SCAN-D4": 121.3, "range": "22.7 kJ/mol, 17% of their mean size", "signs": "agree"}, "of_which_zero_point_kJ_mol": -1.9, "entropy_at_298_K_J_mol_K": -173.6, "parting": ["C–I 2.63 Å, order 0.61"], "forming": ["Ir–C 2.72 Å, order 0.26", "Ir–I 2.76 Å, order 0.46"], "charge_on_the_first_reactants_atoms_e": -0.08, "structure_Å": "Ir 0.00 0.00 0.00; C -0.22 -1.86 0.13; O -0.36 -2.99 0.18; C 1.24 0.19 1.54; O 1.86 0.35 2.48; C -1.88 0.33 0.07; O -2.99 0.57 0.18; Cl 0.26 2.34 -0.29; C -1.14 -1.04 -3.05; H -1.92 -1.27 -2.32; H -0.51 -1.93 -3.20; H -1.63 -0.83 -4.02; C -0.33 0.17 -2.69; H -0.85 1.03 -2.28; H 0.37 0.49 -3.46; I 2.03 -0.56 -1.78"}]}], "rates": {"°C": [100, 200, 300, 400], "log10_rate_constant_cm3_per_molecule_and_s": {"ωB97M-V": [-35.7, -31.3, -28.5, -26.4], "PW6B95-D3(BJ)": [-34.6, -30.5, -27.8, -25.9], "PBE0-D3(BJ)": [-34.0, -30.0, -27.4, -25.5], "r²SCAN-D4": [-32.5, -28.8, -26.4, -24.7], "range": [3.2, 2.5, 2.1, 1.7]}, "ωB97M-V_log10_chance_per_collision": [-26.0, -21.7, -18.9, -16.9], "ωB97M-V_limited_at_300_°C_by": "a saddle", "ωB97M-V_tunnelling_factor_at_the_highest_saddle": [1.2, 1.1, 1.1, 1.0]}, "doubts": ["A single product has to lose its energy in collisions, so at a reactor's low pressure the rate can be far lower, or the product may fall apart in another way.", "Only side-on paths were sought, and none by attack on the carbon's back or by radicals."], "run_times": ["search over shapes, conformers and spins, with the learned potential OrbMol-v2, 3 runs (8 to 16 atoms): 19 to 113 s each on 4 vCPUs (AMD EPYC).", "ωB97X-D3(BJ) relaxations and vibrations, and single points in four functionals, in PySCF, 2 runs (8 to 16 atoms): 3,608 to 3,676 s each on 16 vCPUs (Intel Xeon).", "ωB97X-D3(BJ) relaxations and vibrations, and single points in four functionals, in PySCF (8 atoms): 100 s on 4 vCPUs (AMD EPYC).", "search for a reaction's path, with the learned potential OrbMol-v2, 2 runs (16 atoms): 492 to 499 s each on 16 vCPUs (AMD EPYC).", "ωB97X-D3(BJ) saddle search and vibrations, and single points in four functionals, in PySCF (16 atoms): 2,803 s on 16 vCPUs (AMD EPYC)."]}